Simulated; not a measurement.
{"property": "how strain changes a point defect's energies", "host": "wurtzite ZnO", "formula": "ZnO", "defect": "Pt on a site of Zn", "symbol": "Pt_Zn", "method": "Plane-wave PAW DFT, in a supercell of 300 sites with one k-point at Γ, Gaussian smearing of 0.01 eV and no symmetry, at 0 K and without vibrations, dispersion or spin–orbit coupling. Each charge starts from its own lowest site, structure and spin, which a search of many sites, rebonded shapes and random moves had found in r²SCAN and HSE06, without strain. HSE06 relaxed the atoms to 0.005 eV/Å without strain, and to 0.01 at each strain of the series. DD-r²SCAN and r²SCAN each moved the atoms again, without strain. Each method has its own lattice and elastic constants, and its cutoff's middle is 510 eV in HSE06, 570 eV in DD-r²SCAN and 570 eV in r²SCAN. DD-r²SCAN is a dielectric-dependent global hybrid on r²SCAN, whose 23.1% of exact exchange is the inverse of r²SCAN's optical permittivity. Each relaxed cell was searched for lower electronic states, with an open shell's net spin held. A strained one starts from the unstrained structure and magnetic order, so another form may come lower under strain. Dipoles come from the stress less the perfect supercell's, averaged over the defect's own symmetry. Charged formation energies have Kumagai and Oba's correction, with r²SCAN's static permittivity and its slope in the strain. Their dipoles take the band edge's own slope, in place of the program's estimated offset.", "known_error": "Against measurements, and as a share of their mean size, HSE06 missed the volumes of 12 dopants in Si, Ge, GaAs and diamond by 20% on average, the pressure shifts of 16 levels in Si, Ge, GaAs and InP by 19%, and the traceless dipoles of 6 defects in Si and diamond by 26%, with every clear sign right. Most of those levels' shifts are largely the band's own. No other host was checked, and so no oxide or nitride.", "definitions": "Strain and stress are positive in tension. The conventional cell's a lies along x and its b in the plane of x and y, and tensors are listed as xx, yy, zz, yz, xz and xy. The elastic dipole is minus the formation energy's slope in the strain, with the atoms' chemical potentials fixed. The relaxation volume is that energy's slope in the pressure, where 1 Å³ is 6.24 meV/GPa. It's the crystal's change of volume at a fixed number of sites. An atom's listed neighbours are only its nearest, and may leave out bonds that are over about a tenth longer. A charged defect's values depend on where its electrons go, and have the Fermi level tied to the valence band's top unless they name the conduction band. Where a strain splits either edge, dipoles and slopes take its mean, while the series takes the highest valence state and the lowest conduction one. Under biaxial strain the crystal is a film on the named plane with a free face, and under uniaxial stress a bar along the named direction with free sides, both by linear elasticity. Slopes are for the printed orientation under each equivalent plane or direction. The series takes at each sign the one that lowers the energy most, as if the defect could turn. Each charge is oriented and turned by itself, so the difference of two charges' printed slopes needn't be a level's. The values hold only for the printed form and its copies under the host's symmetry. Any form on an unlike site or along an unlike bond (basal instead of along c, or the reverse) wasn't strained, though it can lie close in energy and have slopes of the other sign.", "notes": ["At the charge +2: Another spin lay close in the search, so the spin is uncertain.", "At the charge 0: Another spin lay close in the search, so the spin is uncertain.", "By the search it can also take the charge -1, at which it wasn't strained."], "host_crystal": {"space_group": "P6_3mc", "a_b_c_Å": {"HSE06": [3.249, 3.249, 5.221], "DD-r²SCAN": [3.226, 3.226, 5.176], "r²SCAN": [3.236, 3.236, 5.211]}, "volume_per_atom_Å3": {"HSE06": 11.94, "DD-r²SCAN": 11.66, "r²SCAN": 11.81}, "bulk_modulus_GPa": {"HSE06": 145, "DD-r²SCAN": 158, "r²SCAN": 150}, "elastic_constants_in_HSE06_GPa": {"C11": 213, "C12": 121, "C13": 105, "C33": 219, "C44": 43, "C66": 46}, "band_gap_eV": {"HSE06": 2.52, "DD-r²SCAN": 3.41, "r²SCAN": 1.26}, "gap_under_pressure_meV_per_GPa": {"HSE06": 16.1, "DD-r²SCAN": 15.4, "r²SCAN": 10.3}, "dipole_to_add_per_unit_charge_for_the_conduction_band_in_HSE06_eV": [1.6, 1.6, 3.6, 0.0, 0.0, 0.0]}, "states": [{"charge": 2, "net_spin_μB": 2, "structure_in_HSE06": {"point_group_within_0.04_Å": "3m", "in_words": "One Pt has 5 O at 2.01 to 2.04 Å, and lies 0.28 Å from a site of Zn, which in the perfect crystal has 4 neighbours at a mean 1.98 Å. One O lies between the sites, with 3 Zn at 2.02 Å and 1 Pt at 2.03 Å. A site of O, which in the perfect crystal has 4 neighbours at a mean 1.98 Å, is empty, with 3 Zn at 2.11 Å and 1 Zn at 2.46 Å from its middle. The host's other largest moves are Zn by 0.48 Å. The largest moments, in μB, are 1.06 on Pt, 0.26 on O, 0.26 on O and 0.26 on O.", "nearest_atoms_Å": ["Pt 0.00 0.00 1.66", "O 0.00 0.00 -0.36", "O 1.73 1.00 1.43", "O 0.00 -2.00 1.43", "O -1.73 1.00 1.43", "Zn 1.74 1.00 -0.64", "Zn 0.00 -2.00 -0.64", "Zn -1.74 1.00 -0.64", "O 0.00 0.00 3.70", "Zn 0.00 0.00 -3.75"]}, "Bader_charges_and_volumes_in_HSE06": "Pt +1.50 e and 15.3 Å³; O -1.16 e and 13.2 Å³; the perfect host's O -1.31 e and 13.4 Å³; the perfect host's Zn +1.31 e and 10.4 Å³", "elastic_dipole_eV": {"HSE06": [14.3, 14.3, 7.4, 0.0, 0.0, 0.0], "DD-r²SCAN": [15.1, 15.1, 7.7, 0.0, 0.0, 0.0], "r²SCAN": [15.0, 15.0, 8.2, 0.0, 0.0, 0.0]}, "relaxation_volume_Å3": {"HSE06": 13.1, "DD-r²SCAN": 12.6, "r²SCAN": 13.5}, "relaxation_volume_with_the_Fermi_level_at_the_conduction_band_Å3": {"HSE06": 18.3, "DD-r²SCAN": 17.6, "r²SCAN": 16.8}, "slopes_of_the_formation_energy": {"meV_per_%_of_biaxial_strain": {"(0 0 1)": {"HSE06": -215, "DD-r²SCAN": -224, "r²SCAN": -216}}, "meV_per_%_of_strain_under_uniaxial_stress": {"[1 0 0], [1 1 0], [0 1 0]": {"HSE06": -61, "DD-r²SCAN": -61, "r²SCAN": -57}}}}, {"charge": 1, "net_spin_μB": 1, "structure_in_HSE06": {"point_group_within_0.04_Å": "m", "in_words": "One Pt has 5 O at 2.04 to 2.22 Å, and lies 0.41 Å from a site of Zn, which in the perfect crystal has 4 neighbours at a mean 1.98 Å. One O lies between the sites, with 3 Zn at 2.00 to 2.04 Å and 1 Pt at 2.05 Å. A site of O, which in the perfect crystal has 4 neighbours at a mean 1.98 Å, is empty, with 1 Zn at 2.01 Å, 2 Zn at 2.17 Å and 1 Zn at 2.43 Å from its middle. The host's other largest moves are Zn by 0.44 Å, O by 0.32 Å and O by 0.32 Å. The largest moments, in μB, are 0.59 on Pt and 0.23 on O.", "nearest_atoms_Å": ["O -0.01 -0.01 -0.39", "Pt -0.11 -0.06 1.65", "Zn 0.15 -1.99 -0.59", "Zn -1.65 1.13 -0.59", "Zn 1.75 1.01 -0.55", "O 0.31 -2.04 1.43", "O -1.61 1.29 1.43", "O 0.02 0.01 3.73", "O 1.80 1.04 1.43", "Zn 0.11 0.06 -3.70"]}, "Bader_charges_and_volumes_in_HSE06": "Pt +1.21 e and 16.3 Å³; O -1.18 e and 13.4 Å³", "elastic_dipole_eV": {"HSE06": [8.5, 13.2, 3.3, 0.1, 0.1, -4.0], "DD-r²SCAN": [9.0, 13.9, 3.0, 0.1, 0.1, -4.2], "r²SCAN": [9.0, 13.5, 3.5, 0.1, 0.1, -3.9]}, "relaxation_volume_Å3": {"HSE06": 9.1, "DD-r²SCAN": 8.5, "r²SCAN": 9.2}, "relaxation_volume_with_the_Fermi_level_at_the_conduction_band_Å3": {"HSE06": 11.7, "DD-r²SCAN": 11.0, "r²SCAN": 10.8}, "slopes_of_the_formation_energy": {"meV_per_%_of_biaxial_strain": {"(0 0 1)": {"HSE06": -186, "DD-r²SCAN": -198, "r²SCAN": -189}}, "meV_per_%_of_strain_under_uniaxial_stress": {"[1 0 0], [1 1 0]": {"HSE06": -19, "DD-r²SCAN": -19, "r²SCAN": -17}, "[0 1 0]": {"HSE06": -119, "DD-r²SCAN": -125, "r²SCAN": -116}}}}, {"charge": 0, "net_spin_μB": 0, "structure_in_HSE06": {"point_group_within_0.1_Å": "m", "in_words": "One Pt has 4 O at 2.03 to 2.12 Å, and lies 0.56 Å from a site of Zn, which in the perfect crystal has 4 neighbours at a mean 1.98 Å. The host's other largest moves are O by 0.86 Å, Zn by 0.41 Å, O by 0.39 Å and O by 0.35 Å.", "nearest_atoms_Å": ["Pt 0.00 0.00 0.00", "O 0.60 -1.93 -0.23", "O -1.37 1.48 -0.23", "O 0.24 0.14 -2.07", "O 0.25 0.15 2.10", "O 2.36 1.36 -0.28", "Zn 0.38 0.22 -5.30"]}, "Bader_charges_and_volumes_in_HSE06": "Pt +0.84 e and 17.9 Å³", "elastic_dipole_eV": {"HSE06": [9.4, 13.0, 2.1, 0.0, 0.0, -3.1], "DD-r²SCAN": [9.7, 13.4, 1.2, 0.0, 0.0, -3.2], "r²SCAN": [9.1, 12.6, 1.7, 0.0, 0.0, -3.0]}, "relaxation_volume_Å3": {"HSE06": 8.8, "DD-r²SCAN": 7.9, "r²SCAN": 8.2}, "slopes_of_the_formation_energy": {"meV_per_%_of_biaxial_strain": {"(0 0 1)": {"HSE06": -204, "DD-r²SCAN": -219, "r²SCAN": -200}}, "meV_per_%_of_strain_under_uniaxial_stress": {"[1 0 0], [1 1 0]": {"HSE06": -32, "DD-r²SCAN": -33, "r²SCAN": -27}, "[0 1 0]": {"HSE06": -108, "DD-r²SCAN": -114, "r²SCAN": -104}}}}], "levels": [{"transition": "(+2/+1)", "notes": ["In r²SCAN it lies outside the gap."], "above_the_valence_band_eV": {"HSE06": 0.73, "DD-r²SCAN": 1.0, "r²SCAN": -0.02}, "growth_of_its_distance_from_the_valence_band_meV_per_GPa": {"HSE06": -25, "DD-r²SCAN": -26, "r²SCAN": -27}, "growth_of_its_distance_from_the_conduction_band_meV_per_GPa": {"HSE06": 41, "DD-r²SCAN": 41, "r²SCAN": 38}}, {"transition": "(+1/0)", "above_the_valence_band_eV": {"HSE06": 1.82, "DD-r²SCAN": 2.26, "r²SCAN": 0.96}, "growth_of_its_distance_from_the_valence_band_meV_per_GPa": {"HSE06": -2, "DD-r²SCAN": -4, "r²SCAN": -6}, "growth_of_its_distance_from_the_conduction_band_meV_per_GPa": {"HSE06": 18, "DD-r²SCAN": 19, "r²SCAN": 16}}], "agreement_of_the_methods": "Each of the defect's volumes and slopes has 3 methods. Of the 17 that aren't close to zero, they agree on every sign, and their range is a median 8% of the largest size. They agree on the order of the charges' volumes.", "series_in_HSE06": {"hydrostatic_pressure": {"volume_change_%": [-1.5, 0.0, 1.5], "pressure_GPa": [2.25, 0.0, -2.1], "band_gap_eV": [2.559, 2.524, 2.489], "charge_+2": {"change_in_formation_energy_meV": [177, 0, -175], "the_same_at_the_conduction_band_meV": [247, 0, -245], "mean_distance_from_Pt_to_its_5_nearest_O_Å": [2.015, 2.02, 2.025]}, "charge_+1": {"change_in_formation_energy_meV": [122, 0, -123], "the_same_at_the_conduction_band_meV": [156, 0, -158], "mean_distance_from_Pt_to_its_5_nearest_O_Å": [2.078, 2.085, 2.092]}, "charge_0": {"change_in_formation_energy_meV": [116, 0, -122], "mean_distance_from_Pt_to_its_4_nearest_O_Å": [2.063, 2.067, 2.072]}, "(+2/+1)_above_the_valence_band_eV": [0.672, 0.728, 0.779], "(+1/0)_above_the_valence_band_eV": [1.818, 1.823, 1.823]}, "biaxial_strain_on_(0 0 1)": {"strain_%": [-2.0, -1.0, 0.0, 1.0, 2.0], "stress_GPa": [-4.88, -2.39, 0.0, 2.27, 4.43], "volume_change_per_unit_strain": 1.04, "band_gap_eV": [2.508, 2.519, 2.524, 2.523, 2.516], "rise_of_the_valence_top_beyond_its_mean_slope_meV": [2, 1, 0, 1, 3], "charge_+2": {"change_in_formation_energy_meV": [421, 212, 0, -216, -435], "the_same_at_the_conduction_band_meV": [388, 202, 0, -218, -451], "mean_distance_from_Pt_to_its_5_nearest_O_Å": [2.014, 2.017, 2.02, 2.024, 2.027]}, "charge_+1": {"change_in_formation_energy_meV": [370, 186, 0, -185, -369], "the_same_at_the_conduction_band_meV": [354, 180, 0, -186, -377], "mean_distance_from_Pt_to_its_5_nearest_O_Å": [2.075, 2.08, 2.085, 2.09, 2.095]}, "charge_0": {"change_in_formation_energy_meV": [405, 203, 0, -204, -408], "mean_distance_from_Pt_to_its_4_nearest_O_Å": [2.062, 2.064, 2.067, 2.07, 2.072]}, "(+2/+1)_above_the_valence_band_eV": [0.678, 0.701, 0.728, 0.759, 0.794], "(+1/0)_above_the_valence_band_eV": [1.857, 1.84, 1.823, 1.804, 1.784]}, "uniaxial_stress_along_[1 0 0]_unless_another_is_named": {"strain_%": [-1.0, 0.0, 1.0], "stress_GPa": [-1.33, 0.0, 1.3], "volume_change_per_unit_strain": 0.29, "band_gap_eV": [2.506, 2.524, 2.507], "rise_of_the_valence_top_beyond_its_mean_slope_meV": [17, 0, 16], "charge_+2": {"change_in_formation_energy_meV": [91, 0, -33], "the_same_at_the_conduction_band_meV": [55, 0, -67], "mean_distance_from_Pt_to_its_5_nearest_O_Å": [2.019, 2.02, 2.021]}, "charge_+1": {"direction": ["[1 0 0]", null, "[0 1 0]"], "change_in_formation_energy_meV": [33, 0, -102], "the_same_at_the_conduction_band_meV": [15, 0, -119], "mean_distance_from_Pt_to_its_5_nearest_O_Å": [2.083, 2.085, 2.086]}, "charge_0": {"direction": ["[1 0 0]", null, "[0 1 0]"], "change_in_formation_energy_meV": [30, 0, -107], "mean_distance_from_Pt_to_its_4_nearest_O_Å": [2.066, 2.067, 2.067]}, "(+2/+1)_above_the_valence_band_eV": [0.67, 0.728, 0.658], "(+1/0)_above_the_valence_band_eV": [1.819, 1.823, 1.817]}}, "run_times": ["HSE06 relaxation and search for lower states of the perfect supercell, in the DFT code (300 atoms): 42 s on one H200.", "HSE06 relaxation and search for lower states, in the DFT code, 3 runs (300 atoms): 55 to 67 s each on one H100.", "HSE06 relaxations and searches for lower states under strain of the perfect supercell, in the DFT code, 4 runs (300 atoms): 83 to 149 s each on one H200.", "HSE06 relaxations and searches for lower states under strain, in the DFT code, 3 runs (300 atoms): 376 to 439 s each on one H100.", "DD-r²SCAN relaxation and search for lower states of the perfect supercell, in the DFT code (300 atoms): 66 s on one H200.", "DD-r²SCAN relaxation and search for lower states, in the DFT code, 3 runs (300 atoms): 80 to 94 s each on one H100.", "r²SCAN relaxation and search for lower states of the perfect supercell, in the DFT code (300 atoms): 86 s on 32 vCPUs (AMD EPYC).", "r²SCAN relaxation and search for lower states, in the DFT code, 3 runs (300 atoms): 222 to 443 s each on 32 vCPUs (AMD EPYC 9755)."]}